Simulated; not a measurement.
{"material": "Imma Zn₂SnO₄(001) [spinel (100)] on Fm-3m LaAs(100)", "family": "junctions of semiconductors and insulators", "design": {"substrate": "LaAs", "film": "Zn2SnO4", "fit": 1}, "method": "Our DFT code. r²SCAN+rVV10 with PAW at 480 eV and a dipole correction, on two stoichiometric slabs that meet at one interface, in vacuum. A metal's slab is about 12 Å thick, and another's about 18 to 22 Å, or less in the densest crystals. The learned potential PET-MAD, with D3, thins the strained film, relaxes each slab's far face, and searches the placings of a few stored endings. It moves a magnetic metal, and some other magnets, only as a whole, and those thin as a usual metal does. For up to three pairs of endings, DFT then relaxes up to 6 Å on each side of the interface, with the rest of the film rigid, and the same atoms of each slab alone. The values are those of the pair with the highest work of separation less the cost of its two cuts, which is the potential's less what the bare slabs gain in DFT. Band edges are the unstrained bulk crystals' in HSE06, plus spin–orbit shifts from r²SCAN in VASP where an element is as heavy as Cu (in a magnet, only with Se, Br, Te or I). They are lined up by the atoms' potentials in each slab's middle, and followed to the interface along any field there. Where a metal's carriers enter r²SCAN's own bands, they are read just behind the relaxed atoms. The crystals were relaxed once beforehand in VASP's r²SCAN+rVV10, and PET-MAD ranked their faces.", "check_against_measurements": {"summary": "The valence offsets were compared with published measurements on 103 pairs, whatever face was measured, and the conduction offsets on 40, many of them derived from measured gaps. They were 0.91 and 0.93 eV off (root mean square). Half of the valence offsets were within 0.38 eV, but 19 missed by over 1 eV, and the worst by 3.9 eV. Sorted afterwards, those with a face that is said to be made neutral by a partly filled plane, or with a warning of a field, did no better than predicting no change, and those with a gap of over 6 eV were about 1.2 eV off. The work and the dipole are unchecked. About a fifth of the library was added after this comparison: most of its magnets, ordered alloys and semimetals, every crystal of over 24 atoms, and those with Pr, Nd or a noble gas.", "properties": {"valence offset": {"bar": "missed, with a mean error in a change of 0.92 eV, against a bar of 0.35 and 1.76 for predicting no change", "least_change_taken_as_resolved": "0.95 eV"}, "conduction offset": {"bar": "missed, with a mean error in a change of 0.70 eV, against a bar of 0.35 and 1.42 for predicting no change", "least_change_taken_as_resolved": "0.95 eV"}}}, "known_limit": "Our DFT code often warns that a k-mesh, which is shifted off Γ, lacks the crystal's symmetry. For 107 bulk crystals with that warning, the HSE06 gaps were within 0.1 eV of VASP's. Its effect on the slabs is untested.", "no_result": "LaAs has no gap in HSE06 with spin–orbit coupling.", "run_times": ["r²SCAN+rVV10 potentials and edges of a bulk crystal in our DFT code, 2 runs (2 to 14 atoms): 5 to 10 s each on 16 vCPUs (AMD EPYC).", "HSE06 band edges of a bulk crystal in our DFT code, 2 runs (2 to 14 atoms): 5 to 15 s each on 16 vCPUs (AMD EPYC).", "structure search with the learned potential PET-MAD and D3 (116 atoms): 302 s on 16 vCPUs (AMD EPYC)."]}